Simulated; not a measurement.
{"reaction": "Ta(N(CH3)2)5 + BH3 → TaH(N(CH3)2)4 + BH2N(CH3)2", "what": "Exchange of ligands in the gas: N(CH3)2 on Ta changes places with H on the B of BH3.", "about": "One reaction of two uncharged molecules in the gas. The first is a precursor for atomic layer or chemical vapour deposition, a fragment of one or the product of its earlier exchanges, and the other a co-reactant, etchant, by-product or radical that it may meet. Such reactions run where doses overlap, and are only analogues of those on a surface. The reaction was listed by rule, so the same pair may react faster in another way, and its molecules may never have been made. Each is taken as a monomer, though some, such as BH3 and many of Al's, dimerise. Formulas show which atoms are joined, and no multiple bonds.", "method": {"program": "PySCF 2.15.1, in Gaussian basis sets with density fitting. Elements beyond Kr have scalar-relativistic core potentials, and lighter ones no relativity.", "search": "The learned potential OrbMol-v2 searched each molecule's shapes, conformers and spins. It sought the path from random guesses with the bonds half made, and by drawing the free molecules together, and followed each saddle down on both sides. Isomers of one complex are taken to interconvert freely.", "structures": "The lowest few forms of each molecule and the lowest path's saddles were relaxed in ωB97X-D3(BJ), in def2-TZVP with def2-SVP on C and H. So were that path's intermediates, and the reactants' complex and the deepest one where the potential binds them by over 34 kJ/mol, in one whole spin. That functional also gave the harmonic vibrations (by finite differences), the dipoles, the Mayer bond orders and the Hirshfeld charges, whose free atoms are spherical, spin-restricted Hartree–Fock ones.", "energies": "Single points on those structures in def2-TZVPD, with no counterpoise correction. ωB97M-V is the main method, and each molecule has the spin that is lowest in it. Open shells are unrestricted, and so is a singlet saddle, pair's complex or molecule with a partly filled d shell, where ωB97X-D3(BJ) finds that lower. Those states were tested for stability only in that functional, from which the others start. The d⁰ molecules of Cr, Ru and Os were tested too, unless a doubt says otherwise, but are taken as open shells only where all four functionals prefer that by 8 kJ/mol or more, since exact exchange favours it. Other singlet molecules are restricted and untested. r²SCAN has no exact exchange, and usually puts barriers too low. Spin–orbit coupling is left out, but for the levels of free O, OH and halogen atoms, which are from separate first-order PBE0 runs in our DFT code.", "thermal_terms": "Ideal gases at 1 bar, of rigid rotors with unscaled harmonic vibrations, each in one conformer. The entropy of modes under about 100 cm⁻¹ is damped by Grimme's formula. All the methods share these terms.", "rates": "Transition-state theory from the free reactants over each saddle, with Eckart's tunnelling. That is in series with their meeting, as hard spheres 5 Å across, and with the products' parting, by detailed balance with such a meeting (or for a single product, with its falling apart at kT/h). They're forward rates, in the limit of high pressure, with any complex in a steady state. An error of 10 kJ/mol changes one eightfold at 300 °C. The shared entropies' error can be tenfold too, and isn't in the spread."}, "known_errors": ["Against measurements on small molecules, ωB97M-V missed three of our five marks. Its reaction enthalpies are off by 7 kJ/mol on average (8%) in 27 cases with no transition metal, which passed, and by 20 (24%) in 14 with one, which missed. Its 16 rates of abstraction are off threefold on average, which passed. Its 12 other rates are off twentyfold, and their changes between like cases by 106%, which missed. The worst are its only two of transition metals: Ti(NMe2)4 with NH3 is ten million times too slow, for no known reason, and Fe(CO)4 with H2, which changes spin, 20,000 times too fast. Its 20 activation energies are off by 7 kJ/mol (42%), which missed. In that order CCSD(T), which lacks that Ti case, is off by 6%, 16%, elevenfold, eightfold and 21%. Four more cases have no calculated rate. Nearly all the rates are of silanes and germanes, and none is of Mo, W, Ru, Rh or Ir, nor of an exchange between centres, a silylation, an addition to an oxo or a transfer of O.", "In 47 random cases with a rate, most of them small, a separate search from other random starts gave one over ten times higher in 1 (2%), by 300,000 times, and over ten times lower in 2.", "DFT refines only the potential's lowest saddle for a stage, unless that fails. "], "molecules": {"Ta(N(CH3)2)5": {"spin": "singlet", "reacting_bonds": ["Ta–N 2.02 Å, order 1.10"], "charges_e": ["Ta +0.73"], "dipole_D": 0.64, "symmetry_number": 2}, "BH3": {"spin": "singlet", "reacting_bonds": ["B–H 1.20 Å, order 0.98"], "charges_e": ["B +0.18"], "dipole_D": 0.0, "symmetry_number": 6}, "TaH(N(CH3)2)4": {"spin": "singlet", "reacting_bonds": ["Ta–H 1.78 Å, order 0.99"], "charges_e": ["Ta +0.65"], "dipole_D": 1.89, "symmetry_number": 1}, "BH2N(CH3)2": {"spin": "singlet", "reacting_bonds": ["B–N 1.39 Å, order 1.45"], "charges_e": ["B +0.10"], "dipole_D": 2.03, "symmetry_number": 2}}, "reaction_enthalpy_at_298_K_kJ_mol": {"ωB97M-V": -102.4, "PW6B95-D3(BJ)": -101.5, "PBE0-D3(BJ)": -109.2, "r²SCAN-D4": -103.4, "range": "7.7 kJ/mol, 7% of their mean size", "signs": "agree"}, "of_which_zero_point_kJ_mol": 8.8, "reaction_entropy_at_298_K_J_mol_K": 38.0, "ωB97M-V_reaction_free_energy_at_1_bar_kJ_mol": {"100 °C": -116.4, "200 °C": -119.8, "300 °C": -123.0, "400 °C": -126.1}, "paths": [{"whole_spin": "singlet", "tries": 272, "path": "The lowest that one search found. A lower one may exist.", "another_search": "Those tries were in two searches, of which the other gave a path that DFT didn't confirm whole.", "stages": [{"no_barrier": "On the potential the free reactants can fall together into an intermediate with both the old and the new bonds with no barrier. ωB97X-D3(BJ) single points at 19 places on that approach, from +7 to -196 kJ/mol over those molecules in their lowest spins, show none over 4 kJ/mol, though one between two of them wouldn't show, and that functional and basis tend to bind more than ωB97M-V does."}, {"saddle_between": "an intermediate with both the old and the new bonds and the products' complex, by descents on the potential, whose saddle is like this one", "imaginary_mode_cm-1": "127i", "enthalpy_over_the_free_reactants_at_298_K_kJ_mol": {"ωB97M-V": -107.2, "PW6B95-D3(BJ)": -111.5, "PBE0-D3(BJ)": -117.1, "r²SCAN-D4": -109.8, "range": "9.9 kJ/mol, 9% of their mean size", "signs": "agree"}, "of_which_zero_point_kJ_mol": 15.6, "entropy_at_298_K_J_mol_K": -156.4, "parting": ["Ta–N 3.40 Å, order 0.03", "B–H 1.83 Å, order 0.20"], "forming": ["Ta–H 1.80 Å, order 0.78", "B–N 1.42 Å, order 1.26"], "charge_on_the_first_reactants_atoms_e": 0.19, "structure_Å": "Ta 0.00 0.00 0.00; C 0.70 2.70 -1.29; H -0.35 2.86 -1.03; H 0.82 2.90 -2.37; H 1.32 3.44 -0.74; N 1.10 1.33 -0.98; C 2.46 1.09 -1.44; H 2.75 0.04 -1.26; H 2.56 1.29 -2.52; H 3.18 1.74 -0.91; C 2.17 -0.56 1.93; H 2.58 0.26 2.55; H 2.66 -0.51 0.95; H 2.47 -1.51 2.40; N 0.72 -0.46 1.80; C 0.06 -0.49 3.09; H 0.24 -1.44 3.62; H -1.02 -0.37 2.96; H 0.43 0.33 3.74; C -1.75 -3.18 1.54; H -2.43 -3.93 1.99; H -1.09 -2.81 2.34; H -1.13 -3.70 0.79; N -2.50 -2.12 0.90; C -3.45 -1.47 1.79; H -4.08 -0.78 1.22; H -2.95 -0.90 2.59; H -4.10 -2.22 2.28; C 0.70 -1.62 -2.44; H 0.44 -0.63 -2.85; H 1.66 -1.92 -2.89; H -0.08 -2.33 -2.78; N 0.79 -1.57 -0.99; C 1.18 -2.86 -0.46; H 1.21 -2.84 0.64; H 0.48 -3.66 -0.78; H 2.19 -3.14 -0.83; C -0.86 2.32 1.63; H -1.42 2.30 2.58; H -0.95 3.35 1.22; H 0.20 2.15 1.86; N -1.36 1.33 0.68; C -2.73 1.64 0.33; H -2.81 2.63 -0.15; H -3.13 0.88 -0.36; H -3.38 1.67 1.23; B -2.52 -1.91 -0.50; H -1.50 -0.44 -0.89; H -1.89 -2.66 -1.19; H -3.43 -1.29 -0.97"}], "lowest_complexes_found": [{"what": "an intermediate with both the old and the new bonds", "enthalpy_over_the_free_reactants_at_298_K_kJ_mol": {"ωB97M-V": -176.1, "PW6B95-D3(BJ)": -174.1, "PBE0-D3(BJ)": -183.8, "r²SCAN-D4": -174.7, "range": "9.7 kJ/mol, 5% of their mean size", "signs": "agree"}, "entropy_at_298_K_J_mol_K": -167.2, "parting": ["Ta–N 2.31 Å, order 0.39", "B–H 1.28 Å, order 0.57"], "forming": ["Ta–H 1.99 Å, order 0.35", "B–N 1.57 Å, order 0.72"], "other_bonds_between_the_two": ["Ta–B 2.62 Å, order 0.25"], "charge_on_the_first_reactants_atoms_e": 0.26}]}], "rates": {"°C": [100, 200, 300, 400], "log10_rate_constant_cm3_per_molecule_and_s": {"ωB97M-V": [-9.2, -9.2, -9.1, -9.1], "PW6B95-D3(BJ)": [-9.2, -9.2, -9.1, -9.1], "PBE0-D3(BJ)": [-9.2, -9.2, -9.1, -9.1], "r²SCAN-D4": [-9.2, -9.2, -9.1, -9.1], "range": [0.0, 0.0, 0.0, 0.0]}, "ωB97M-V_log10_chance_per_collision": [0.0, 0.0, 0.0, 0.0], "ωB97M-V_limited_at_300_°C_by": "the reactants' meeting, so this is only a ceiling, and the need to line up can make the real rate far lower", "ωB97M-V_tunnelling_factor_at_the_highest_saddle": [1.0, 1.0, 1.0, 1.0]}, "doubts": ["Some of these results are doubtful; see the notes after them."], "notes_on_the_results": {"doubts": ["Its highest saddle lies below the free reactants in electronic energy, where transition-state theory overstates the rate."]}, "run_times": ["search over shapes, conformers and spins, with the learned potential OrbMol-v2, 2 runs (38 to 46 atoms): 218 to 223 s each on 16 vCPUs (AMD EPYC, Intel Xeon).", "ωB97X-D3(BJ) relaxations and vibrations, and single points in four functionals, in PySCF (46 atoms): 8,512 s on 32 vCPUs (AMD EPYC).", "search over shapes, conformers and spins, with the learned potential OrbMol-v2, 2 runs (4 to 12 atoms): 12 to 28 s each on 4 vCPUs (AMD EPYC).", "ωB97X-D3(BJ) relaxations and vibrations, and single points in four functionals, in PySCF, 2 runs (4 to 12 atoms): 14 to 255 s each on 4 vCPUs (AMD EPYC).", "ωB97X-D3(BJ) relaxations and vibrations, and single points in four functionals, in PySCF (38 atoms): 7,620 s on 16 vCPUs (AMD EPYC).", "search for a reaction's path, with the learned potential OrbMol-v2 (50 atoms): 4,035 s on 16 vCPUs (Intel Xeon).", "ωB97X-D3(BJ) saddle search and vibrations, and single points in four functionals, in PySCF, 3 runs (50 atoms): 11,176 to 36,968 s each on 32 vCPUs (AMD EPYC).", "ωB97X-D3(BJ) relaxation of a complex, its vibrations, and single points in four functionals, in PySCF, 2 runs (50 atoms): 15,048 to 18,177 s each on 32 vCPUs (AMD EPYC).", "search for a reaction's path, with the learned potential OrbMol-v2 (50 atoms): 2,136 s on 32 vCPUs (Intel Xeon).", "ωB97X-D3(BJ) single points along a path, in PySCF (50 atoms): 1,571 s on 32 vCPUs (AMD EPYC)."]}